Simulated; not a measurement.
{"property": "how strain changes a point defect's energies", "host": "wurtzite ZnO", "formula": "ZnO", "defect": "Y on a site of Zn", "symbol": "Y_Zn", "method": "Plane-wave PAW DFT, in a supercell of 140 sites with one k-point away from Γ, Gaussian smearing of 0.01 eV and no symmetry, at 0 K and without vibrations, dispersion or spin–orbit coupling. Each charge starts from its own lowest site, structure and spin, which a search of many sites, rebonded shapes and random moves had found in r²SCAN and HSE06, without strain. HSE06 relaxed the atoms to 0.005 eV/Å without strain, and to 0.01 at each strain of the series. DD-r²SCAN and r²SCAN each moved the atoms again, without strain. Each method has its own lattice and elastic constants, and its cutoff's middle is 510 eV in HSE06, 570 eV in DD-r²SCAN and 570 eV in r²SCAN. DD-r²SCAN is a dielectric-dependent global hybrid on r²SCAN, whose 23.1% of exact exchange is the inverse of r²SCAN's optical permittivity. Each relaxed cell was searched for lower electronic states. A strained one starts from the unstrained structure and magnetic order, so another form may come lower under strain. Dipoles come from the stress less the perfect supercell's, averaged over the defect's own symmetry. Charged formation energies have Kumagai and Oba's correction, with r²SCAN's static permittivity and its slope in the strain. Their dipoles take the band edge's own slope, in place of the program's estimated offset.", "known_error": "Against measurements, and as a share of their mean size, HSE06 missed the volumes of 12 dopants in Si, Ge, GaAs and diamond by 20% on average, the pressure shifts of 16 levels in Si, Ge, GaAs and InP by 19%, and the traceless dipoles of 6 defects in Si and diamond by 26%, with every clear sign right. Most of those levels' shifts are largely the band's own. No other host was checked, and so no oxide or nitride.", "definitions": "Strain and stress are positive in tension. The conventional cell's a lies along x and its b in the plane of x and y, and tensors are listed as xx, yy, zz, yz, xz and xy. The elastic dipole is minus the formation energy's slope in the strain, with the atoms' chemical potentials fixed. The relaxation volume is that energy's slope in the pressure, where 1 Å³ is 6.24 meV/GPa. It's the crystal's change of volume at a fixed number of sites. An atom's listed neighbours are only its nearest, and may leave out bonds that are over about a tenth longer. A charged defect's values depend on where its electrons go, and have the Fermi level tied to the valence band's top unless they name the conduction band. Where a strain splits either edge, dipoles and slopes take its mean, while the series takes the highest valence state and the lowest conduction one. Under biaxial strain the crystal is a film on the named plane with a free face, and under uniaxial stress a bar along the named direction with free sides, both by linear elasticity. The values hold only for the printed form and its copies under the host's symmetry. Any form on an unlike site or along an unlike bond (basal instead of along c, or the reverse) wasn't strained, though it can lie close in energy and have slopes of the other sign.", "notes": [], "host_crystal": {"space_group": "P6_3mc", "a_b_c_Å": {"HSE06": [3.249, 3.249, 5.221], "DD-r²SCAN": [3.226, 3.226, 5.176], "r²SCAN": [3.236, 3.236, 5.211]}, "volume_per_atom_Å3": {"HSE06": 11.94, "DD-r²SCAN": 11.66, "r²SCAN": 11.81}, "bulk_modulus_GPa": {"HSE06": 145, "DD-r²SCAN": 158, "r²SCAN": 150}, "elastic_constants_in_HSE06_GPa": {"C11": 213, "C12": 121, "C13": 105, "C33": 219, "C44": 43, "C66": 46}, "band_gap_eV": {"HSE06": 2.52, "DD-r²SCAN": 3.41, "r²SCAN": 1.26}, "gap_under_pressure_meV_per_GPa": {"HSE06": 16.1, "DD-r²SCAN": 15.4, "r²SCAN": 10.3}, "dipole_to_add_per_unit_charge_for_the_conduction_band_in_HSE06_eV": [1.6, 1.6, 3.6, 0.0, 0.0, 0.0]}, "states": [{"charge": 1, "net_spin_μB": 0, "structure_in_HSE06": {"point_group_within_0.1_Å": "3m", "in_words": "One Y has 4 O at 2.12 to 2.15 Å, and lies on a site of Zn, which in the perfect crystal has 4 neighbours at a mean 1.98 Å.", "nearest_atoms_Å": ["Y 0.00 0.00 0.00", "O -1.77 1.03 -0.56", "O 1.77 1.03 -0.56", "O 0.00 -2.05 -0.56", "O 0.00 0.00 2.15"]}, "Bader_charges_and_volumes_in_HSE06": "Y +2.19 e and 13.6 Å³; the perfect host's O -1.31 e and 13.4 Å³; the perfect host's Zn +1.31 e and 10.4 Å³", "elastic_dipole_eV": {"HSE06": [11.8, 11.8, 7.3, 0.0, 0.0, 0.0], "DD-r²SCAN": [12.8, 12.8, 7.8, 0.0, 0.0, 0.0], "r²SCAN": [12.5, 12.5, 8.1, 0.0, 0.0, 0.0]}, "relaxation_volume_Å3": {"HSE06": 11.2, "DD-r²SCAN": 11.2, "r²SCAN": 11.7}, "relaxation_volume_with_the_Fermi_level_at_the_conduction_band_Å3": {"HSE06": 13.8, "DD-r²SCAN": 13.7, "r²SCAN": 13.3}, "slopes_of_the_formation_energy": {"meV_per_%_of_biaxial_strain": {"(0 0 1)": {"HSE06": -166, "DD-r²SCAN": -176, "r²SCAN": -166}}, "meV_per_%_of_strain_under_uniaxial_stress": {"[1 0 0]": {"HSE06": -47, "DD-r²SCAN": -48, "r²SCAN": -44}}}}], "agreement_of_the_methods": "Each of the defect's volumes and slopes has 3 methods. Of the 4 that aren't close to zero, they agree on every sign, and their range is a median 5% of the largest size.", "series_in_HSE06": {"hydrostatic_pressure": {"volume_change_%": [-1.5, 0.0, 1.5], "pressure_GPa": [2.25, 0.0, -2.1], "band_gap_eV": [2.559, 2.524, 2.489], "charge_+1": {"change_in_formation_energy_meV": [153, 0, -148], "the_same_at_the_conduction_band_meV": [188, 0, -183], "mean_distance_from_Y_to_its_4_nearest_O_Å": [2.123, 2.129, 2.135]}}, "biaxial_strain_on_(0 0 1)": {"strain_%": [-2.0, -1.0, 0.0, 1.0, 2.0], "stress_GPa": [-4.88, -2.39, 0.0, 2.27, 4.43], "volume_change_per_unit_strain": 1.04, "band_gap_eV": [2.508, 2.519, 2.524, 2.523, 2.516], "rise_of_the_valence_top_beyond_its_mean_slope_meV": [2, 1, 0, 1, 3], "charge_+1": {"change_in_formation_energy_meV": [304, 159, 0, -172, -353], "the_same_at_the_conduction_band_meV": [288, 154, 0, -173, -361], "mean_distance_from_Y_to_its_4_nearest_O_Å": [2.116, 2.121, 2.129, 2.138, 2.148]}}, "uniaxial_stress_along_[1 0 0]": {"strain_%": [-1.0, 0.0, 1.0], "stress_GPa": [-1.33, 0.0, 1.3], "volume_change_per_unit_strain": 0.29, "band_gap_eV": [2.506, 2.524, 2.507], "rise_of_the_valence_top_beyond_its_mean_slope_meV": [17, 0, 16], "charge_+1": {"change_in_formation_energy_meV": [62, 0, -32], "the_same_at_the_conduction_band_meV": [44, 0, -49], "mean_distance_from_Y_to_its_4_nearest_O_Å": [2.127, 2.129, 2.131]}}}, "run_times": ["HSE06 relaxation and search for lower states of the perfect supercell, in the DFT code (140 atoms): 24 s on one H200.", "HSE06 relaxation and search for lower states, in the DFT code (140 atoms): 26 s on one H100.", "HSE06 relaxations and searches for lower states under strain of the perfect supercell, in the DFT code (140 atoms): 40 s on one H100.", "HSE06 relaxations and searches for lower states under strain of the perfect supercell, in the DFT code, 2 runs (140 atoms): 40 to 72 s each on one H200.", "HSE06 relaxations and searches for lower states under strain, in the DFT code (140 atoms): 180 s on one H100.", "DD-r²SCAN relaxation and search for lower states of the perfect supercell, in the DFT code (140 atoms): 31 s on one H200.", "DD-r²SCAN relaxation and search for lower states, in the DFT code (140 atoms): 85 s on one H100.", "r²SCAN relaxation and search for lower states of the perfect supercell, in the DFT code (140 atoms): 112 s on 8 vCPUs (AMD EPYC).", "r²SCAN relaxation and search for lower states, in the DFT code (140 atoms): 507 s on 8 vCPUs (Intel Xeon)."]}